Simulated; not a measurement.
{"series": "The slip by [0 1 0] on (0 0 1) in C54 crystals", "what_changes": "the crystal", "about": "These values are gathered from the members' own records, and the series may have further members that aren't given here. A pair of members is compared in the methods that have both. The methods disagree on it if two put it in opposite orders, each by more than any stated margin, and it's otherwise too close to tell if one is within that margin. Signs are counted likewise. A percentage is null where the mean size is within the margin. Agreement between methods doesn't show that they're right.", "quantities": [{"quantity": "the highest energy on the straight path, in mJ/m²", "methods_and_checks": ["r²SCAN relaxed a member in the DFT code, with plane waves and PAW, and any other functional is a single point on that structure, scaled to its own volume but for HSE06 and TASK. The energy of slip hasn't been checked against measurements."], "members": [{"member": "TiSi2", "r2SCAN": 2074.0, "PBEsol": 2018.0, "RPBE": 1839.0, "LDA": 2080.0}, {"member": "TiGe2", "r2SCAN": 1602.0, "PBEsol": 1590.0, "RPBE": 1342.0, "LDA": 1671.0}], "agreement": {"margin": 5.0, "all methods": {"on_each_member's_sign": {"agree": 2, "disagree": 0}, "on_each_pair's_order": {"agree": 1, "disagree": 0}}, "PBEsol against r2SCAN": {"on_each_member's_sign": {"agree": 2, "disagree": 0}, "on_each_pair's_order": {"agree": 1, "disagree": 0}, "mean_difference": -34.0, "mean_absolute_difference_as_percent_of_the_mean_size": 1.8, "mean_absolute_difference_in_changes_between_members_as_percent_of_their_mean_size": 9.3}, "RPBE against r2SCAN": {"on_each_member's_sign": {"agree": 2, "disagree": 0}, "on_each_pair's_order": {"agree": 1, "disagree": 0}, "mean_difference": -248.0, "mean_absolute_difference_as_percent_of_the_mean_size": 13.5, "mean_absolute_difference_in_changes_between_members_as_percent_of_their_mean_size": 5.3}, "LDA against r2SCAN": {"on_each_member's_sign": {"agree": 2, "disagree": 0}, "on_each_pair's_order": {"agree": 1, "disagree": 0}, "mean_difference": 37.5, "mean_absolute_difference_as_percent_of_the_mean_size": 2.0, "mean_absolute_difference_in_changes_between_members_as_percent_of_their_mean_size": 13.3}}}]}